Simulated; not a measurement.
{"formula": "TiTaAu", "space_group": "P4/nmm", "property": "orbital make-up of the electronic states", "method": {"name": "r²SCAN, with Löwdin's projections of the states", "program": "our DFT code", "known_error": "In our tests on 61 crystals, our DFT code and VASP agreed within 0.05 eV on a centre and 1 point on a share nine times in ten, but another choice of orbitals often changes a share by 10 to 60% of itself, and typically moves a centre by 0.1 eV, or by 0.3 for an early metal's d and 0.7 for a metal's p."}, "notes": ["Our DFT code projects the states on free atoms' orbitals, made orthogonal by Löwdin's method, and our own script averages over energy, so counts and shares are approximate.", "A shell's centre is the mean energy of the middle 80% of its filled states, over all its element's atoms, and its marks are the means around their 10% and 90% points. Its count includes its share of the bonds, so a formally empty shell has one too.", "Energies are from the Fermi level, and states are counted down to −12 eV, or −17 for Ti 3d and Ta 5d. A shell may have gaps between its marks, so its centre is a mean and needn't be a level. Weight in a distant band can pull a mark far out, and the centre too.", "Densities of states are of both spins, and are converged to about 5%, except beside narrow peaks and in dips. Those at the Fermi level are averaged over about 0.1 eV, so beside a steep edge they take in its tail.", "The rest of the states lies in shells that aren't named, such as most elements' outer s, or in no orbital, as between the atoms. Most metals' empty p shells aren't projected on, so their neighbours' counts and shares take in part of that weight.", "These states are calculated without spin–orbit coupling, which would split Au 5d and Ta 5d."], "values": {"filled_shells": {"Ti 3d": {"electrons_per_atom": 2.9, "centre_eV": -1.66, "lower_mark_eV": -5.1, "upper_mark_eV": -0.3}, "Ta 5d": {"electrons_per_atom": 4.1, "centre_eV": -1.7, "lower_mark_eV": -3.7, "upper_mark_eV": -0.4}, "Au 5d": {"electrons_per_atom": 9.6, "centre_eV": -5.17, "lower_mark_eV": -6.5, "upper_mark_eV": -3.5}}, "states_at_the_fermi_level_per_eV_per_atom": 0.85, "mean_states_per_eV_per_atom_in_ranges_from_the_fermi_level": {"−1.5 to 0 eV": 1.01, "−0.3 to 0 eV": 0.89, "0 to 0.3 eV": 0.89, "0 to 1.5 eV": 0.81}, "shares_at_the_fermi_level_percent": {"Ti 3d": 42, "Ta 5d": 34, "Au 5d": 3, "the rest": 20}, "states_at_the_fermi_level_per_eV_per_atom_of_its_element": {"Ti 3d": 1.07, "Ta 5d": 0.87, "Au 5d": 0.084}}, "structure": {"origin_choice": 2, "cell": {"a": 3.347, "c": 9.229}, "sites": [["Ti", "2c", 0.25, 0.25, 0.2409], ["Ta", "2c", 0.25, 0.25, 0.5809], ["Au", "2c", 0.25, 0.25, 0.9094]], "relaxed_in": "r²SCAN", "starting_structure": "a guess, made by putting other elements into a known structure and scaling its cell"}, "ground_state": {"method": "r²SCAN", "program": "our DFT code", "energy_above_hull_meV_per_atom": 17, "magnetic_order": "none"}, "notes_on_the_results": {"notes": ["Within 1.5 eV of the Fermi level the density of states, per eV and atom and averaged over about 0.1 eV, is highest (1.48) at +1.25 eV. It stays above half of that from +1.02 to +1.48 eV. Within 1.5 eV of the Fermi level it is lowest (0.41) at +0.85 eV."]}, "run_times": {"this_property": ["Our DFT code, r²SCAN single point with density of states (6 atoms, 484 k-points, 2,800-point k-mesh for the density of states): 32 s on 4 vCPUs (AMD EPYC)."]}}